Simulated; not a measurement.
{"formula": "BaLaSb2S6", "space_group": "P2_1/c", "property": "band gap", "method": {"name": "HSE06, without phonons or spin–orbit coupling, but for the values that name the coupling", "program": "dft", "known_error": "In our tests on 150 semiconductors to which it gave 1 to 4 eV, HSE06 missed the measured gap by 0.3 eV on average, and was up to about 1 eV too narrow in ionic ones."}, "notes": ["HSE06's band edges were sought on its k-mesh, at points where the ground state's bands lie at or near their edges, and where its own levels pointed to a narrower gap. So a place that symmetry doesn't fix is usually taken from those bands, and is only rough.", "The change that spin–orbit coupling makes to the gap is from HSE06 made self-consistent with it.", "Coordinates of k are in the reciprocal axes of the conventional cell."], "structure": {"cell": {"a": 4.294, "b": 14.904, "c": 16.007, "beta": 92.5}, "sites": [["Ba", "4e", 0.2621, 0.2045, 0.1731], ["La", "4e", 0.3053, 0.1236, 0.904], ["Sb", "4e", 0.2831, 0.53, 0.8084], ["Sb", "4e", 0.3088, 0.6382, 0.0292], ["S", "4e", 0.153, 0.0121, 0.0527], ["S", "4e", 0.2144, 0.6692, 0.7246], ["S", "4e", 0.2305, 0.7067, 0.4792], ["S", "4e", 0.2615, 0.1808, 0.3721], ["S", "4e", 0.315, 0.099, 0.5883], ["S", "4e", 0.336, 0.5313, 0.2881]], "relaxed_in": "r²SCAN+rVV10", "starting_structure": "a guess, made by putting other elements into another crystal's structure, and relaxing or resizing it with learned potentials"}, "values": {"band_gap_eV": 1.75, "gap_type": "indirect", "valence_top_at": "near k = (0.5, 0.08, −0.23)", "conduction_bottom_at": "zone-boundary point k = (0, 0.5, 0)", "least_direct_gap_eV": 2.29, "least_direct_gap_at": "near k = (0, 0.33, 0)", "band_gap_with_spin_orbit_eV": 1.72, "least_direct_gap_with_spin_orbit_eV": 2.26}, "ground_state": {"method": "r²SCAN+rVV10", "program": "dft", "energy_above_hull_meV_per_atom": 0, "band_gap_eV": 1.32, "band_gap_with_spin_orbit_eV": 1.29, "magnetic_order": "none"}, "run_times": {"this_property": ["HSE06 single point with band energies, 2 runs (40 atoms): 32 s (4 k-points, bands at 4 k-points) and 51 s (6 k-points, bands at 9 k-points) on 32 vCPUs (AMD EPYC).", "HSE06+SOC single point with band energies (40 atoms, 4 k-points, bands at 4 k-points): 4.4 min on 32 vCPUs (AMD EPYC).", "Together these used 3.1 vCPU-hours."]}}